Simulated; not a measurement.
{"material": "Pm-3m TmAu(110) on P-6m2 InSe(0001)", "family": "metals on semiconductors and insulators", "design": {"substrate": "InSe P-6m2", "film": "TmAu", "fit": 1}, "method": "One abrupt interface between two stoichiometric slabs in vacuum, at 0 K, with the film strained to the substrate. Indices are on the axes of each space group's standard setting. Each crystal was relaxed beforehand in r²SCAN+rVV10 in VASP. The learned potential PET-MAD ranked its faces and endings, and with D3 chose the arrangement, and but for magnetic metals and some other magnets set the film's thinning and inner displacements and each slab's far face, which DFT holds as they are. r²SCAN+rVV10 in our DFT code (PAW, 480 eV, dipole correction) relaxed up to 6 Å on each side of the interface, and the same atoms of each slab alone, for up to three pairs of endings. The values are those of the pair with the highest work of separation less the cost of its two cuts, which is the potential's less what the bare slabs gain in DFT. Band edges are those of the unstrained bulk crystals in HSE06, plus any spin–orbit shift from r²SCAN in VASP, lined up by the atoms' potentials in each slab's middle, and followed to the interface along any field there.", "check_against_measurements": {"summary": "The barriers were compared with published measurements on 249 pairs, whatever face was measured and with a pair's two barriers related by its measured gap, and were 0.45 eV off for electrons and 0.53 for holes (root mean square), with the largest misses on wide gaps. Their differences between two substrates under one metal beat predicting none, though for electrons only narrowly without the gaps of over 5 eV, but those between two metals on one substrate didn't: they were 0.44 eV off against 0.38, though 70% of those measured at 0.2 eV or more had the right sign. The works were compared with those of 62 pairs, mostly from liquid drops on ceramics or glass and then raised by 28% (the median by which the solid metals' calculated surface energies exceed their liquids' measured surface tensions), and were 0.76 J/m² too high on average, most of all on nitrides, SiC and diamond, and their differences were worse than predicting none (1.04 against 0.54 J/m²). The dipole is unchecked. Where two metals' barriers were calculated to differ by 0.65 eV or more, the measured difference was typically a third of that, so a ranking of metals is the calculation's, and may not hold in real contacts. The 25 electron barriers that were calculated at 0.6 eV or less, with 1.5 eV or more for holes, were 0.5 eV too low on average. About a fifth of the library was added after this comparison: most of its magnets, ordered alloys and semimetals, every crystal of over 24 atoms, and those with Pr, Nd or a noble gas. Eleven electron barriers with those metals, seven of them Cr's, were then 0.77 eV off, or 0.43 without Cr on BN, which was 2.2 eV too low. Three more were stopped unfinished.", "properties": {"electron barrier": {"bar": "missed, with an error in a change of substrate of 0.63 eV, against a bar of 0.40 and 1.31 for predicting no change", "least_change_taken_as_resolved": "0.65 eV"}, "hole barrier": {"bar": "missed, with an error in a change of substrate of 0.80 eV, against a bar of 0.40 and 1.71 for predicting no change", "least_change_taken_as_resolved": "0.8 eV"}}, "failed": {"a barrier's change between two metals on one substrate": "an error of 0.44 eV, against a bar of 0.40 and 0.38 for predicting no change", "work of separation": "an error in a change of 1.04 J/m², against a bar of 0.45 and 0.54 for predicting no change"}}, "known_limit": "Against measurements of liquid metals on crystals with a gap, this method's works of separation did worse than predicting no change. They are those of ideal, clean faces, and can be many times the measured ones, above all on diamond, SiC and nitrides. Where our DFT code holds a lanthanide's 4f shell in the core, it uses pslibrary's PAW files with an added f projector. That projector was set by agreement with VASP, so a repeat in VASP isn't wholly independent.", "warnings": ["The 4f electrons of Tm are held in the core, as for a trivalent atom, by pslibrary's PAW files with an added f projector that was set by agreement with VASP.", "Nothing tests how far the two crystals would react in time, or whether this interface could be grown. Other faces, endings or oxygen contents can give very different values."], "caution": "Some of these results are doubtful; see the notes after them.", "substrate": {"formula": "InSe", "space_group": "P-6m2", "lattice_lengths_A": [4.026, 4.026, 16.891], "face": "(0001)", "cells_in_the_ending": 1, "outer_planes_before_relaxing": "Se, In at 1.3 Å", "on_the_relaxed_bare_face": "each element's outermost atom lies at a depth of 0.0 Å for Se and 1.3 Å for In", "hse06_gap_eV": 1.1, "r2scan_rvv10_gap_without_spin_orbit_coupling_eV": 0.79, "spin_orbit_coupling_included": true, "bare_ionisation_energy_eV": 5.66, "bare_electron_affinity_eV": 4.56}, "film": {"formula": "TmAu", "space_group": "Pm-3m", "lattice_lengths_A": [3.51, 3.51, 3.51], "face": "(110)", "cells_in_the_ending": 1, "outer_planes_before_relaxing": "TmAu, TmAu at 2.5 Å", "on_the_relaxed_bare_face": "each element's outermost atom lies at a depth of 0.0 Å for Tm and 0.2 Å for Au", "note": "The lattice lengths are the unstrained crystal's, and the bare levels the strained film's.", "bare_work_function_eV": 3.61}, "fit": "4 cells of TmAu(110) on 5 of InSe(0001), with [001] along [1-100], in 70.2 Å² and 120 atoms; the film is strained by +1.4% and −0.7% in the plane and −0.2% along its normal", "values": {"electron_barrier_eV": 0.95, "hole_barrier_eV": 0.15, "work_of_separation_J_per_m2": 1.4, "shortest_distance_across_A": 2.66, "interface_dipole_eV": -1.91}, "standard_errors": {"electron_barrier_eV": 0.2, "hole_barrier_eV": 0.2, "interface_dipole_eV": 0.2}, "definitions": {"electron_barrier_eV": "The substrate's conduction edge less the Fermi level.", "hole_barrier_eV": "The Fermi level less the substrate's valence edge.", "work_of_separation_J_per_m2": "The energy to part the interface into two relaxed slabs, with the film still strained.", "shortest_distance_across_A": "The shortest distance between an atom of the substrate and one of the film.", "interface_dipole_eV": "How far joining raises the film's levels against the substrate's, from where a common vacuum level puts them.", "standard_errors": "Rough allowances for tied endings, a field in a slab, charge in r²SCAN's bands or a semimetal's gap on the k-mesh. They aren't statistical, and leave out the method's own error."}, "search": ["the learned potential PET-MAD, with D3's dispersion, relaxed 32 placings, and has a work of separation of 1.33 J/m² for this one", "InSe ends, before relaxing and in one cell of its face, in Se, In at 1.3 Å", "TmAu ends, before relaxing and in one cell of its face, in TmAu, TmAu at 2.5 Å", "the potential has no spin, and was given Y in place of Tm"], "other_endings": [], "bonding": "shortest distance across 2.66 Å (Au–Se, the film's atom first); contacts within 1.17 times their covalent radii and 0.7 Å of both atoms' shortest: Au–Se 4.3 per nm² at 2.66–2.97 Å, Tm–Se 14.2 per nm² at 2.73–3.09 Å", "structure": {"cell_A": [[0.0, 6.973, 0.0], [-10.065, -3.487, 0.0], [0.0, 0.0, 57.6]], "symbols": "Se In In Se Se In In Se Se In In Se Se In In Se Se In In Se Se In In Se Se In In Se Se In In Se Se In In Se Se In In Se Se In In Se Se In In Se Se In In Se Se In In Se Se In In Se Se In In Se Se In In Se Se In In Se Se In In Se Se In In Se Tm Au Tm Au Tm Au Tm Au Tm Au Tm Au Tm Au Tm Au Tm Au Tm Au Tm Au Tm Au Tm Au Tm Au Tm Au Tm Au Tm Au Tm Au Tm Au Tm Au", "substrate_atoms": 80, "positions_from_the_learned_potential_A": [[-8.05, 0.01, 7.16], [-8.05, 2.33, 8.43], [-8.05, 2.32, 11.22], [-8.05, 0.0, 12.49], [-6.04, 1.16, 15.61], [-8.05, 0.0, 16.88], [-8.05, 0.0, 19.67], [-6.04, 1.16, 20.93], [-8.05, 0.0, 24.06], [-8.05, 2.32, 25.32], [-8.05, 2.32, 28.11], [-8.05, 0.0, 29.38], [-6.04, 1.16, 32.5], [-8.05, -0.0, 33.8], [-8.01, 2.26, 36.03], [-5.87, 1.23, 37.92], [-4.02, 0.01, 7.16], [-4.02, 2.33, 8.43], [-4.03, 2.32, 11.22], [-4.03, 0.0, 12.49], [-2.01, 1.16, 15.61], [-4.03, 0.0, 16.88], [-4.03, 0.0, 19.67], [-2.01, 1.16, 20.93], [-4.03, 0.0, 24.06], [-4.03, 2.32, 25.32], [-4.03, 2.32, 28.11], [-4.03, 0.0, 29.38], [-2.01, 1.16, 32.5], [-4.03, -0.01, 33.8], [-4.03, 2.26, 35.93], [-2.17, 1.24, 37.93], [-6.03, 3.49, 7.16], [-6.03, -1.16, 8.43], [-6.04, -1.16, 11.22], [-6.04, 3.49, 12.49], [-4.03, 4.65, 15.61], [-6.04, 3.49, 16.88], [-6.04, 3.49, 19.67], [-4.03, 4.65, 20.93], [-6.04, 3.49, 24.06], [-6.04, -1.16, 25.32], [-6.04, -1.16, 28.11], [-6.04, 3.49, 29.38], [-4.03, 4.65, 32.5], [-6.03, 3.49, 33.83], [-6.08, -1.05, 36.04], [-4.02, 4.72, 37.57], [-10.06, -3.48, 7.16], [-10.06, -1.16, 8.43], [-10.06, -1.16, 11.22], [0.0, 0.0, 12.49], [-8.05, -2.32, 15.61], [0.0, 0.0, 16.88], [0.0, 0.0, 19.67], [-8.05, -2.32, 20.93], [0.0, 0.0, 24.06], [-10.06, -1.16, 25.32], [-10.06, -1.16, 28.11], [0.0, 0.0, 29.38], [-8.05, -2.32, 32.5], [-0.01, 6.97, 33.8], [-0.04, 2.27, 36.03], [-8.09, -2.22, 37.84], [-2.01, 3.49, 7.16], [-2.01, 5.82, 8.43], [-2.01, 5.81, 11.22], [-2.01, 3.49, 12.49], [0.0, 4.65, 15.61], [-2.01, 3.49, 16.88], [-2.01, 3.49, 19.67], [0.0, 4.65, 20.93], [-2.01, 3.49, 24.06], [-2.01, 5.81, 25.32], [-2.01, 5.81, 28.11], [-2.01, 3.49, 29.38], [0.0, 4.65, 32.5], [-2.02, 3.49, 33.82], [-1.96, 5.91, 36.03], [-10.03, 1.26, 37.86], [-9.03, -0.51, 50.44], [-6.52, -2.25, 50.16], [-6.52, -0.51, 47.78], [-9.03, -2.25, 47.95], [-9.03, -0.52, 45.24], [-6.51, 4.71, 45.24], [-6.5, -0.5, 42.76], [-9.0, -2.23, 42.47], [-9.03, -0.49, 39.87], [-6.5, 4.72, 40.48], [-4.0, -0.51, 50.44], [-1.49, 4.72, 50.16], [-1.48, -0.51, 47.78], [-4.0, 4.72, 47.95], [-4.0, -0.52, 45.24], [-1.48, 4.71, 45.24], [-1.5, -0.51, 42.75], [-4.0, 4.75, 42.33], [-4.01, -0.47, 39.69], [-1.51, 4.71, 40.48], [-9.03, 2.98, 50.44], [-6.52, 1.23, 50.16], [-6.52, 2.97, 47.78], [-9.03, 1.23, 47.95], [-9.03, 2.97, 45.24], [-6.51, 1.23, 45.24], [-6.48, 2.98, 42.76], [-9.07, 1.24, 42.45], [-9.03, 2.99, 39.86], [-6.57, 1.25, 40.51], [-4.0, 2.98, 50.44], [-1.49, 1.23, 50.16], [-1.48, 2.97, 47.78], [-4.0, 1.23, 47.95], [-4.0, 2.97, 45.24], [-1.48, 1.23, 45.24], [-1.52, 2.98, 42.76], [-4.0, 1.22, 42.28], [-4.0, 2.94, 39.71], [-1.42, 1.25, 40.51]], "relaxed_positions_A": [[-8.05, 0.01, 7.16], [-8.05, 2.33, 8.43], [-8.05, 2.32, 11.22], [-8.05, 0.0, 12.49], [-6.04, 1.16, 15.61], [-8.05, 0.0, 16.88], [-8.05, 0.0, 19.67], [-6.04, 1.16, 20.93], [-8.05, 0.0, 24.06], [-8.05, 2.32, 25.32], [-8.05, 2.32, 28.11], [-8.05, 0.0, 29.38], [-6.04, 1.16, 32.5], [-8.05, -0.0, 33.8], [-8.02, 2.27, 36.03], [-5.82, 1.23, 37.9], [-4.02, 0.01, 7.16], [-4.02, 2.33, 8.43], [-4.03, 2.32, 11.22], [-4.03, 0.0, 12.49], [-2.01, 1.16, 15.61], [-4.03, 0.0, 16.88], [-4.03, 0.0, 19.67], [-2.01, 1.16, 20.93], [-4.03, 0.0, 24.06], [-4.03, 2.32, 25.32], [-4.03, 2.32, 28.11], [-4.03, 0.0, 29.38], [-2.01, 1.16, 32.5], [-4.03, -0.01, 33.79], [-4.04, 2.27, 35.91], [-2.23, 1.23, 37.91], [-6.03, 3.49, 7.16], [-6.03, -1.16, 8.43], [-6.04, -1.16, 11.22], [-6.04, 3.49, 12.49], [-4.03, 4.65, 15.61], [-6.04, 3.49, 16.88], [-6.04, 3.49, 19.67], [-4.03, 4.65, 20.93], [-6.04, 3.49, 24.06], [-6.04, -1.16, 25.32], [-6.04, -1.16, 28.11], [-6.04, 3.49, 29.38], [-4.03, 4.65, 32.5], [-6.04, 3.49, 33.83], [-6.07, -1.1, 36.0], [-4.04, 4.72, 37.62], [-10.06, -3.48, 7.16], [-10.06, -1.16, 8.43], [-10.06, -1.16, 11.22], [0.0, 0.0, 12.49], [-8.05, -2.32, 15.61], [0.0, 0.0, 16.88], [0.0, 0.0, 19.67], [-8.05, -2.32, 20.93], [0.0, 0.0, 24.06], [-10.06, -1.16, 25.32], [-10.06, -1.16, 28.11], [0.0, 0.0, 29.38], [-8.05, -2.32, 32.5], [0.01, 6.97, 33.81], [-0.05, 2.27, 36.04], [-8.12, -2.21, 37.89], [-2.01, 3.49, 7.16], [-2.01, 5.82, 8.43], [-2.01, 5.81, 11.22], [-2.01, 3.49, 12.49], [0.0, 4.65, 15.61], [-2.01, 3.49, 16.88], [-2.01, 3.49, 19.67], [0.0, 4.65, 20.93], [-2.01, 3.49, 24.06], [-2.01, 5.81, 25.32], [-2.01, 5.81, 28.11], [-2.01, 3.49, 29.38], [0.0, 4.65, 32.5], [-2.01, 3.49, 33.82], [-2.0, 5.87, 36.0], [-10.0, 1.27, 37.91], [-9.04, -0.49, 50.2], [-6.53, -2.23, 49.92], [-6.52, -0.49, 47.54], [-9.04, -2.23, 47.71], [-9.04, -0.5, 45.0], [-6.52, 4.73, 45.0], [-6.49, -0.49, 42.62], [-9.01, -2.23, 42.41], [-9.03, -0.48, 39.88], [-6.5, 4.72, 40.41], [-4.01, -0.49, 50.2], [-1.5, 4.74, 49.92], [-1.49, -0.49, 47.54], [-4.01, 4.74, 47.71], [-4.0, -0.5, 45.0], [-1.49, 4.73, 45.0], [-1.52, -0.49, 42.62], [-4.0, 4.75, 42.25], [-4.01, -0.44, 39.66], [-1.52, 4.72, 40.41], [-9.04, 3.0, 50.2], [-6.53, 1.25, 49.92], [-6.52, 2.99, 47.54], [-9.04, 1.25, 47.71], [-9.04, 2.99, 45.0], [-6.52, 1.25, 45.0], [-6.49, 2.99, 42.62], [-9.06, 1.26, 42.4], [-9.05, 3.01, 39.88], [-6.6, 1.26, 40.44], [-4.01, 3.0, 50.2], [-1.5, 1.25, 49.92], [-1.49, 2.99, 47.54], [-4.01, 1.25, 47.71], [-4.0, 2.99, 45.0], [-1.49, 1.25, 45.0], [-1.52, 2.99, 42.62], [-4.01, 1.24, 42.22], [-4.01, 2.94, 39.71], [-1.41, 1.26, 40.44]], "largest_force_eV_per_A": 0.021}, "notes_on_the_results": {"warnings": ["The Fermi level has reached r²SCAN's own valence band, whose carriers hold it back, so the barriers are less sure. The edges are read just behind the relaxed atoms.", "The joined cell has rearranged, moving an atom of In in InSe by 2.5 Å, and another search could end elsewhere."]}, "run_times": ["structure search with the learned potential PET-MAD and D3 (120 atoms): 321 s on 16 vCPUs (AMD EPYC).", "r²SCAN+rVV10 potentials and edges of a bulk crystal in our DFT code (8 atoms): 7 s on 16 vCPUs (AMD EPYC).", "HSE06 band edges of a bulk crystal in our DFT code (8 atoms): 10 s on 16 vCPUs (AMD EPYC).", "r²SCAN+rVV10 relaxation of a slab in our DFT code, 3 runs (40 to 120 atoms): 95 to 816 s each on 16 vCPUs (AMD EPYC, Intel Xeon).", "r²SCAN+rVV10 single point of a slab in our DFT code (120 atoms): 470 s on 60 vCPUs (Intel Xeon).", "r²SCAN+rVV10 single point of a slab in our DFT code, 2 runs (40 to 80 atoms): 80 to 135 s each on 16 vCPUs (AMD EPYC, Intel Xeon)."]}